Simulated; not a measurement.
{"property": "binding of a point defect to a dislocation", "host": "W", "host_structure": "bcc", "dislocation": "1/2⟨111⟩ 71° mixed dislocation", "burgers_vector": "1/2⟨111⟩, 2.73 Å long", "line": "⟨111⟩", "glide_plane": "{110}", "defect": "V in place of W", "series": ["Substitutes for W, and its vacancy, at the 1/2⟨111⟩ 71° mixed dislocation in W, by defect", "V in place of W at the dislocations of W, by dislocation", "Substitutional V at the 1/2⟨111⟩ 71° mixed dislocation in bcc elements, by host"], "definition": "The defect's energy in the perfect crystal less that at its best place found at the core, each over the same cell without it, so that a positive value means attraction. The defect is defined by the atoms added and removed, and may take any shape.", "cell": "A periodic cell of 609 atoms, 8.2 Å long along the line, has two straight dislocations of opposite sign. Each lies 22 Å from the nearest other, and the cell was strained to cancel its mean normal stresses across the line, which leaves shear stresses of up to 0.9 GPa. One dislocation takes the defect.", "method": "Plane-wave PAW DFT in our DFT code, at 0 K, with no vibrations or spin–orbit coupling. Every run has a cutoff of 330 eV (the middle of its fade, and below the program's default for many elements), with our DFT code's larger frozen core for W, and Gaussian smearing of 0.25 eV. PBEsol relaxed the structures, at its own lattice. The values in r²SCAN and RPBE are single points on those, scaled to each one's own volume. Each supercell's energy follows our DFT code's search for lower electronic states, magnetic ones included. The reference is a perfect supercell of 216 atoms with the same length along the line. Forces are under 0.02 eV/Å, with the atoms over 11 Å across the line from the defect held, on a 1×1×2 k-mesh that is shifted by a quarter step. Half-shifted meshes of 2×2×8 and 3×3×8 in the two cells, run from the same moments with no new search, change PBEsol's binding by +0.04 eV, which is added to each method's value. They also decide between places within 0.08 eV.", "search": "At the core the learned potential PET-OMat made 31 relaxations, from unlike sites and from random leaps. DFT relaxed 5 structures: the lowest of those and some sites picked for their strain or bonding. The perfect crystal was searched likewise, with 1 in DFT.", "known_errors": "This kind of calculation narrowly missed its check against measurements. r²SCAN gave 9 of 13 bindings within a factor of 1.5 (median error 18%), while H in Al, N in Fe, O in Ta and Ag in Al were 36 to 70% too weak. Differences between like cases had 13 of 16 signs right, but a median error of 53%, where 50% was allowed. That covers only the hosts Al, Fe, Ni, Cu, Ag, Ta and W. In a test with embedded-atom potentials, this cell bound a vacancy 9% more strongly in W and 9% more strongly in Fe than a cell over twice as wide. In 5 DFT repeats, a line at least half as long again changed the binding by 0.015 eV (3%) on average. In 11 random cases, a search twice as wide and from another seed changed none by over 0.03 eV (3%). On nine bindings in Al, Cu, Mo and W, eight of them in smaller cells, r²SCAN in VASP differed by 0.012 eV (2%) on average, and by at most 0.035 eV (9%). On 27 in Al, Nb and Ta it differed by 0.029 eV (4%) on average, and most for Fe, whose moments differed too: by 0.12 eV (14%) in Ta, and by 0.23 eV in Nb, where our DFT code found no binding. In 58 tests of r²SCAN, PBEsol and RPBE on small cells, these settings gave forces within 0.5% of those at 600 eV with the default cores.", "binding_energy_eV": {"PBEsol": 0.43, "r²SCAN": 0.43, "RPBE": 0.37}, "agreement": "All find attraction. They span 0.06 eV, or 15% of their mean size.", "by_place": {"about": "PBEsol's binding at each unlike place that it relaxed, on the relaxations' mesh, plus the finer meshes' change of the best place's binding. So the other rows can be 0.1 eV off.", "columns": ["x from the core's middle (Å)", "y", "the clean site's volume (% over the crystal's)", "nearest atoms", "binding (eV)"], "rows": [[-1.1, -0.5, -3.1, "9 W at 2.42–2.95 Å", 0.43], [1.2, -0.5, -2.9, "9 W at 2.42–2.95 Å", 0.42], [0.0, -2.7, -5.1, "14 W at 2.57–3.11 Å", 0.29], [-16.2, 0.2, -0.1, "14 W at 2.70–3.15 Å", 0.04, "between the dislocations"], [-1.6, 1.9, 13.0, "11 W at 2.64–3.29 Å", -0.14]]}, "structures_in_PBEsol": {"about": "Of the main states. Atoms are given in Å from the guest, with z along the line, and at the core y normal to {110}. The crystal's nearest neighbours are 2.73 Å apart. A Löwdin charge depends on its basis, and suits only a comparison of the two places.", "clean_core": {"atoms_unlike_the_crystal's_by_common_neighbour_analysis_in_2.73_ang_of_line": {"other": 4}}, "at_the_core": {"ang_from_the_core's_middle": 1.3, "side": "the extra half-plane's (compressed)", "clean_site's_Voronoi_volume_percent_over_the_crystal's": -3.1, "nearest_atoms": "9 W at 2.42–2.95 Å", "ang_off_its_site": 0.05, "host_atoms_that_moved_over_0.3_bonds": 0, "Lowdin_charge_e": 0.28, "moment_added_to_the_cell_muB": 0.0, "atoms": ["V 0.00 0.00 0.00", "W 2.25 0.08 0.87", "W -2.31 0.23 -0.82", "W 1.16 -2.19 -0.92", "W -1.28 -2.13 0.95", "W -0.44 2.39 1.17", "W 0.00 0.04 2.72", "W 0.00 0.04 -2.72", "W -0.43 2.41 -1.53", "W 2.31 0.07 -1.84", "W -2.36 0.21 1.89", "W -1.29 -2.13 -1.78", "W 1.16 -2.20 1.80", "W 2.81 2.45 -0.31", "W -3.19 2.55 0.22"]}, "in_the_perfect_crystal": {"nearest_atoms": "14 W at 2.71–3.14 Å", "ang_off_its_site": 0.0, "host_atoms_that_moved_over_0.3_bonds": 0, "Lowdin_charge_e": 0.33, "moment_added_to_the_cell_muB": 0.0, "atoms": ["V 0.00 0.00 0.00", "W -1.28 -2.21 0.90", "W -2.55 0.00 -0.91", "W 2.56 0.00 0.90", "W 1.28 -2.21 -0.91", "W -1.28 2.21 0.90", "W 1.28 2.21 -0.91", "W 0.00 0.00 2.72", "W 0.00 0.00 -2.72", "W 1.28 2.22 1.82", "W 1.28 -2.22 1.82", "W -2.57 0.00 1.82", "W -1.28 2.22 -1.82", "W -1.28 -2.22 -1.82", "W 2.57 0.00 -1.82"]}}, "run_times": ["PBEsol relaxation of the host alone in the dipole's cell, with a search for lower electronic states, in our DFT code (609 atoms): 134 s on one H200.", "a search of a defect's sites and shapes, with the learned potential PET-OMat, 2 runs (216 to 609 atoms): 49 to 105 s each on 16 vCPUs (AMD EPYC).", "PBEsol relaxation of the defect in the dipole's cell, with a search for lower electronic states, in our DFT code, 5 runs (609 atoms): 132 to 146 s each on one H100.", "PBEsol single point of the host alone in the dipole's cell, on a finer mesh, in our DFT code (609 atoms): 82 s on one H100.", "PBEsol single point of the defect in the dipole's cell, on a finer mesh, in our DFT code, 2 runs (609 atoms): 91 to 92 s each on one H100.", "r²SCAN single point of the defect in the dipole's cell, with a search for lower electronic states, in our DFT code (609 atoms): 211 s on one H100.", "r²SCAN single point of the host alone in the dipole's cell, with a search for lower electronic states, in our DFT code (609 atoms): 190 s on one H200.", "RPBE single point of the defect in the dipole's cell, with a search for lower electronic states, in our DFT code (609 atoms): 119 s on one H100.", "RPBE single point of the host alone in the dipole's cell, with a search for lower electronic states, in our DFT code (609 atoms): 99 s on one H100.", "PBEsol relaxation of the host alone in the perfect supercell, with a search for lower electronic states, in our DFT code (216 atoms): 1,036 s on 8 vCPUs (AMD EPYC).", "PBEsol relaxation of the defect in the perfect supercell, with a search for lower electronic states, in our DFT code (216 atoms): 23 s on one H100.", "PBEsol single point of the host alone in the perfect supercell, on a finer mesh, in our DFT code (216 atoms): 25 s on one H200.", "PBEsol single point of the defect in the perfect supercell, on a finer mesh, in our DFT code (216 atoms): 26 s on one H100.", "r²SCAN single point of the defect in the perfect supercell, with a search for lower electronic states, in our DFT code (216 atoms): 30 s on one H100.", "r²SCAN single point of the host alone in the perfect supercell, with a search for lower electronic states, in our DFT code (216 atoms): 1,299 s on 8 vCPUs (AMD EPYC).", "RPBE single point of the defect in the perfect supercell, with a search for lower electronic states, in our DFT code (216 atoms): 20 s on one H100.", "RPBE single point of the host alone in the perfect supercell, with a search for lower electronic states, in our DFT code (216 atoms): 767 s on 8 vCPUs (AMD EPYC)."]}